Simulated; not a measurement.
{"material": "amorphous Ge₂₄Si₁₀Te₆₆", "family": "chalcogenide glasses", "design": {"Ge": 24, "As": 0, "Sb": 0, "Si": 10, "Ga": 0, "chalcogens": {"Te": 100}}, "nominal_atomic_percent": {"Ge": 24, "Si": 10, "Te": 66.0}, "method": "One small cell of this glass, which a learned potential quenched from the melt. r²SCAN-D3 in the DFT code relaxed the atoms without spin, in a cell whose volume the potential had set, and HSE06 was run on the result. A gap lies between a cell's highest filled and lowest empty levels at Γ. The gap without tail states leaves about four orbitals per hundred atoms out of each band. The formation energy is from the elements' crystals, with no correction. The quench is many orders of magnitude faster than any real melt's, and the glass has no hydrogen or pores, so a deposited film may be denser or lighter. This composition may crystallise or unmix when it is really melted. In tests r²SCAN-D3 lowered the potential's resting cells by 20 to 75 meV/atom, so the potential's structures are approximate.", "check_against_measurements": "None of these values has been checked against measurements.", "atoms_in_the_cell": {"Ge": 19, "Si": 8, "Te": 53}, "shows_crystalline_order": false, "formation_energy_ev_per_atom": 0.044, "r2scan_gap_ev": 0.629, "r2scan_gap_without_tail_states_ev": 1.039, "hse06_gap_ev": 0.949, "hse06_gap_without_tail_states_ev": 1.403, "relaxation": {"converged": true, "steps": 19, "energy_change_ev": -2.215, "largest_force_left_ev_per_angstrom": 0.053}, "structure_from_the_learned_potential": {"cubic_cell_side_angstrom": 14.066, "positions_angstrom": {"Ge": [[2.615, 8.534, 10.188], [3.9, 8.032, 2.854], [0.785, 4.202, 6.946], [4.021, 5.452, 5.78], [1.348, 2.626, 0.535], [2.353, 12.388, 10.171], [13.792, 1.015, 8.542], [2.797, 6.545, 8.699], [1.111, 9.431, 0.494], [12.428, 12.915, 11.145], [11.301, 9.746, 0.452], [11.037, 6.024, 10.076], [4.048, 0.824, 5.017], [2.34, 6.243, 13.694], [11.037, 12.025, 3.935], [8.221, 4.365, 12.214], [9.371, 12.253, 5.896], [7.031, 12.418, 5.015], [0.454, 1.425, 3.514]], "Si": [[10.64, 8.469, 7.682], [10.877, 6.392, 2.818], [11.192, 2.438, 10.75], [10.211, 1.684, 5.062], [8.589, 12.286, 0.049], [11.336, 8.236, 5.47], [4.808, 3.061, 12.469], [7.155, 13.871, 3.041]], "Te": [[6.781, 3.157, 14.033], [1.991, 13.495, 4.179], [13.333, 11.165, 1.227], [12.704, 7.899, 8.98], [7.566, 3.784, 9.739], [10.928, 10.212, 11.895], [10.72, 3.862, 12.806], [9.575, 10.72, 8.071], [1.471, 4.46, 9.524], [12.743, 1.934, 5.424], [9.311, 10.736, 1.987], [1.38, 7.523, 2.329], [9.04, 3.904, 4.97], [5.566, 1.987, 10.273], [12.557, 6.176, 4.709], [8.241, 10.847, 12.086], [5.106, 8.762, 10.928], [12.872, 12.59, 8.542], [1.988, 3.487, 2.922], [1.829, 10.397, 8.574], [3.186, 10.954, 0.26], [6.469, 9.894, 4.714], [9.674, 0.497, 2.833], [3.169, 1.3, 13.242], [12.803, 10.212, 5.125], [1.732, 6.784, 6.232], [5.739, 1.877, 3.311], [2.359, 0.454, 8.693], [10.02, 0.198, 13.553], [9.501, 0.493, 7.153], [0.359, 4.529, 13.196], [3.744, 9.942, 4.64], [5.692, 10.849, 9.193], [3.298, 2.98, 6.484], [11.857, 7.177, 0.638], [8.973, 6.785, 8.462], [8.108, 6.97, 12.356], [5.218, 5.868, 3.517], [5.146, 8.875, 0.712], [13.494, 1.518, 11.295], [9.282, 7.945, 4.052], [4.803, 12.599, 11.124], [11.414, 3.74, 8.615], [4.28, 5.467, 11.872], [9.737, 4.205, 2.295], [9.656, 0.382, 10.721], [7.439, 7.0, 0.934], [13.428, 1.044, 1.192], [5.286, 6.249, 7.889], [0.824, 12.306, 12.254], [0.844, 8.108, 12.184], [6.305, 12.97, 0.847], [5.355, 13.406, 6.737]]}}, "structure_relaxed_by_dft": {"cubic_cell_side_angstrom": 14.066, "positions_angstrom": {"Ge": [[2.85, 8.281, 10.223], [3.827, 8.233, 2.885], [0.654, 3.623, 7.311], [3.67, 5.383, 5.788], [1.246, 2.884, 0.58], [2.168, 12.158, 9.773], [13.095, 0.644, 8.386], [2.928, 5.963, 9.248], [1.274, 9.727, 0.499], [12.258, 12.773, 11.349], [11.128, 9.787, 0.359], [10.158, 6.084, 9.788], [4.044, 0.895, 5.02], [2.489, 6.316, 13.898], [11.585, 12.238, 3.983], [8.255, 4.528, 12.509], [9.589, 12.332, 5.797], [7.137, 12.37, 5.053], [0.463, 1.106, 3.166]], "Si": [[10.915, 8.502, 7.536], [11.219, 6.566, 2.817], [11.128, 2.514, 10.681], [10.39, 1.58, 5.03], [8.469, 12.448, 14.002], [11.838, 8.584, 5.374], [4.85, 3.165, 12.524], [7.193, 13.979, 3.164]], "Te": [[6.773, 3.199, 0.094], [2.39, 13.477, 3.615], [13.229, 11.259, 0.842], [12.368, 7.725, 9.392], [7.356, 4.337, 10.077], [10.516, 10.055, 11.837], [10.839, 4.034, 12.687], [10.012, 10.934, 8.116], [1.537, 3.833, 9.831], [12.791, 0.517, 5.155], [9.118, 10.798, 1.735], [1.268, 7.944, 2.397], [10.005, 4.017, 5.19], [5.666, 2.156, 10.36], [12.957, 6.429, 4.651], [7.956, 11.135, 11.939], [5.369, 8.657, 10.858], [12.653, 11.974, 8.711], [1.467, 3.487, 3.163], [1.906, 9.899, 8.439], [3.294, 11.244, 0.679], [6.563, 9.83, 4.956], [9.633, 0.62, 2.77], [3.132, 1.546, 13.403], [13.344, 10.553, 5.19], [1.391, 6.292, 6.892], [5.937, 2.031, 3.656], [1.578, 13.94, 7.948], [9.892, 0.413, 13.472], [9.291, 0.601, 7.034], [0.32, 4.814, 13.317], [3.832, 9.786, 4.967], [5.701, 10.565, 8.889], [3.385, 2.824, 6.72], [11.966, 7.315, 0.53], [8.811, 7.212, 7.677], [8.125, 7.081, 13.034], [4.787, 5.812, 3.339], [5.223, 9.079, 0.854], [13.382, 1.383, 11.07], [9.724, 8.281, 3.922], [4.696, 12.578, 10.451], [11.213, 3.849, 8.538], [4.256, 5.55, 11.908], [10.287, 4.272, 2.389], [9.45, 0.588, 10.678], [7.235, 6.904, 1.572], [13.544, 0.985, 0.747], [5.129, 6.245, 7.771], [0.784, 12.124, 11.917], [1.175, 8.168, 12.313], [6.28, 13.251, 0.92], [5.341, 13.378, 6.676]]}}, "run_times": ["a learned potential's quench at 0.5 K/ps in LAMMPS, 4 melts to a run, 4 runs (400 atoms): 3,980 to 5,768 s each on 4 vCPUs (AMD EPYC, Intel Xeon).", "a learned potential's quench of 6 small cells in LAMMPS (80 atoms): 169 s on 4 vCPUs (AMD EPYC).", "r²SCAN-D3 relaxation, 6 runs (79 to 80 atoms): 92 to 521 s each on 16 vCPUs (AMD EPYC, Intel Xeon).", "r²SCAN-D3 single point, 6 runs (79 to 80 atoms): 9 to 27 s each on 16 vCPUs (AMD EPYC, Intel Xeon).", "HSE06 single point, 6 runs (79 to 80 atoms): 30 to 50 s each on 16 vCPUs (AMD EPYC, Intel Xeon)."]}